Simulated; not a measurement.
{"title": "Diffusion of In through TiN, as an interstitial", "series": ["Guests in TiN, between the sites", "In in conducting nitrides, between the sites"], "method": "Plane-wave PAW DFT in our DFT code, in a neutral periodic cell of the ideal crystal, of fixed size, at 0 K, with no zero-point energy or spin–orbit coupling. The learned potential PET-OMat-S 1.0 proposed starting structures, and gives none of the values. r²SCAN relaxed them with quicker settings: a 2×2×2 k-mesh, a smearing of 0.2 eV, coarser grids, larger cores for a host's late metals, and plane waves that fade out around 390 eV. r²SCAN's energies are single points at those structures, on a 6×6×6 mesh (interpolated from a coarser one) with that cutoff at 510 eV and a search for lower electronic and magnetic states, and are extrapolated from a smearing of 0.1 eV to none. PBEsol, RPBE and optB86b-vdW gave single points on the coarse mesh, with spin only where r²SCAN has moments and with those structures stretched to each one's own lattice, and take r²SCAN's correction for the mesh.", "search": "The potential found 16 forms and tried 94 paths between them. r²SCAN then made 18 relaxations, screened the saddles that could matter by single points, and made 12 climbing-image elastic bands, from bent starts. No saddle's vibrations were calculated. The search lets the guest push out a host atom that stays near, but adds no other defect to the ideal crystal. This is diffusion through the perfect lattice, while in a real film grain boundaries are often much faster.", "definitions": "The migration barrier is the highest saddle of the lowest path found on which the guest can travel without end, over the defect's lowest form. The highest saddle over the guest's own element is the solution energy plus the barrier. The guest comes from body-centred tetragonal In. A relaxation volume is by how much the defect would swell a free crystal, and directions are on the conventional cell's three axes.", "known_errors": "Interstitials' barriers in compounds haven't been checked against measurements. In tests, a final mesh 1.6 times as dense moved 9 barriers by 0.01 eV on average (0.4% of their size, and 0.03 eV at most), and 21 vacancies' formation energies by 0.03 eV on average (1.4% of their size, and 0.13 eV at most). Cells of twice the size moved 14 barriers by 0.09 eV on average (3.0% of their size, and 0.39 eV at most), and 12 vacancies' formation energies by 0.07 eV on average (2.3% of their size, and 0.29 eV at most). VASP in our DFT code's place moved 7 barriers by 0.01 eV on average (0.3% of their size, and 0.02 eV at most), and 4 vacancies' formation energies by 0.01 eV on average (0.3% of their size, and 0.02 eV at most). The search can miss a lower path or form. Of 53 routes that a test searched again, twice as hard and with other potentials, 4 ended with a saddle or a resting form over 0.1 eV lower, and 2 with one that much higher, by up to 23% of the barrier. ", "host": {"name": "TiN", "structure": "rock salt", "space_group": "Fm-3m (225)", "r²SCAN lattice constants, Å": [4.232, 4.232, 4.232], "r²SCAN bulk modulus, GPa": 296, "supercell": "128 sites, at least 11.97 Å from their images", "formation energy, eV per atom": {"r²SCAN": -1.95, "PBEsol": -1.93, "RPBE": -1.52, "optB86b-vdW": -1.94}, "r²SCAN mean Bader charges, e": {"Ti": 1.83, "N": -1.83}, "r²SCAN chemical potentials, in eV from the pure elements'": {"Ti-rich (where N vacancies cost nothing)": {"Ti": -0.89, "N": -3.01}, "N-rich (where Ti vacancies cost nothing)": {"Ti": -3.11, "N": -0.8}}}, "values": {"migration barrier, eV": {"r²SCAN": 1.55, "PBEsol": 1.43, "RPBE": 1.31, "optB86b-vdW": 1.41}, "solution energy, eV": {"r²SCAN": 14.57, "PBEsol": 14.58, "RPBE": 14.01, "optB86b-vdW": 14.38}, "highest saddle over the guest's own element, eV": {"r²SCAN": 16.12, "PBEsol": 16.01, "RPBE": 15.32, "optB86b-vdW": 15.78}, "directions": "That barrier is for travel in all three dimensions.", "with the guest never resting on a host atom's site": {"lowest such form over the lowest of all, eV": {"r²SCAN": 1.11, "PBEsol": 1.01, "RPBE": 0.94, "optB86b-vdW": 1.02}, "migration barrier from that form, eV": {"r²SCAN": 0.44, "PBEsol": 0.42, "RPBE": 0.37, "optB86b-vdW": 0.38}}, "agreement": "r²SCAN, PBEsol, RPBE and optB86b-vdW put the migration barrier from 1.31 to 1.55 eV, a spread of 15% of r²SCAN's value."}, "rates": {"about": "Each is log₁₀ of a rate in s⁻¹, as ν exp(−E/kT) with that functional's energy. ν is 2.1 THz, the frequency in a sine-shaped well of the limiting hop's r²SCAN height, length and mass. That leaves out the entropy and the number of equivalent hops, which can add two or more decades, and an error of 0.1 eV is 0.75 decades at 400 °C.", "one interstitial's passages over the highest saddle": {"100 °C": {"r²SCAN": -8.7, "PBEsol": -7.0, "RPBE": -5.4, "optB86b-vdW": -6.7}, "400 °C": {"r²SCAN": 0.7, "PBEsol": 1.6, "RPBE": 2.5, "optB86b-vdW": 1.8}, "800 °C": {"r²SCAN": 5.0, "PBEsol": 5.6, "RPBE": 6.2, "optB86b-vdW": 5.7}}}, "the lowest form, in r²SCAN": {"form": "The guest is on a site of Ti, 0.04 Å from its centre. Empty or shared site: Ti (3.0 Å from the guest). An atom of Ti (3.1 Å from the guest) lies off the sites, 1.91 Å from an atom of N. An atom of Ti (3.1 Å from the guest) lies off the sites, 1.91 Å from an atom of N.", "guest's nearest atoms' distances, Å": {"N": [2.19, 2.19, 2.2, 2.2, 2.21, 2.22]}, "guest's Bader charge, e": 1.71, "guest's Bader volume, Å³": 10.5, "guest's moment, μB": 0.0, "relaxation volume, Å³": 27.9, "atoms around the guest (x y z from it, Å)": "N 2.19 -0.04 -0.02; N -2.19 -0.02 -0.04; N 0.02 -0.24 2.19; N -0.02 2.19 -0.24; N 0.00 -2.21 -0.04; N 0.00 -0.04 -2.22; Ti 2.17 2.13 -0.04; Ti -2.17 -0.04 2.14; Ti 0.02 2.12 -2.21; Ti -0.02 -2.20 2.12; Ti 2.15 -0.03 -2.18; Ti -2.15 -2.18 -0.03; Ti 2.15 -2.19 -0.04; Ti -2.15 -0.04 -2.20; Ti 0.00 -2.18 -2.18; Ti -2.30 2.09 -0.18; Ti 2.30 -0.18 2.10; Ti 0.57 1.55 2.65; Ti -0.58 2.66 1.54"}, "the highest saddle, in r²SCAN": {"on a hop in which": "the guest moves 2.13 Å", "guest's nearest atoms' distances, Å": {"N": [1.94, 1.94], "Ti": [2.28, 2.29]}, "guest's Bader charge, e": 1.14, "guest's Bader volume, Å³": 11.2, "guest's moment, μB": 0.0, "relaxation volume, Å³": 30.5, "atoms around the guest (x y z from it, Å)": "N 1.38 1.37 0.01; N -1.37 -1.38 -0.02; Ti -1.61 1.61 0.00; Ti 1.62 -1.62 0.00; N -1.09 1.09 2.00; N -1.09 1.09 -2.00; N 1.10 -1.10 2.00; N 1.10 -1.10 -2.00; Ti -1.14 -1.15 2.20; Ti 1.15 1.14 -2.20; Ti 1.16 1.15 2.20; Ti -1.15 -1.16 -2.20; Ti -3.30 -1.12 0.00; Ti 1.12 3.30 0.00; Ti -1.11 -3.31 0.00; Ti 3.31 1.11 0.00"}, "path": {"about": "Energies here are r²SCAN's with the quicker settings, over form A, which is the lowest with the final ones. These hops can be repeated without end, and each round advances the guest by 1.5 Å along [0 1 -1] on average.", "forms": {"A": {"energy, eV": 0.0, "form": "The guest is on a site of Ti, 0.04 Å from its centre. Empty or shared site: Ti (3.0 Å from the guest). An atom of Ti (3.1 Å from the guest) lies off the sites, 1.91 Å from an atom of N. An atom of Ti (3.1 Å from the guest) lies off the sites, 1.91 Å from an atom of N."}, "B": {"energy, eV": 1.05, "form": "The guest lies off the sites, 1.82 Å from the nearest."}}, "hops": [{"from": "B", "to": "B", "in which": "the guest moves 2.13 Å", "top, eV": 1.52}]}, "run_times": ["r²SCAN relaxation of the perfect supercell, in our DFT code (128 atoms): 56 s on 16 vCPUs (AMD EPYC).", "r²SCAN single points at the full cutoff, on the fine mesh with a search for lower electronic states, and on the coarse mesh, in our DFT code, 6 runs (128 to 129 atoms): 344 to 1,114 s each on 32 vCPUs (AMD EPYC, Intel Xeon).", "single points in PBEsol, RPBE, optB86b-vdW, in our DFT code, 2 runs (128 to 129 atoms): 128 to 2,860 s each on 8 vCPUs (AMD EPYC, Intel Xeon).", "relaxations of a reference crystal or molecule in each functional, in our DFT code, 8 runs (2 atoms): 6 to 19 s each on 8 vCPUs (AMD EPYC).", "a search for forms and paths with the learned potential PET-OMat-S 1.0, which only proposes structures, 2 runs (129 atoms): 1,357 to 3,327 s each on 8 vCPUs (AMD EPYC).", "a stretch of the search for the lowest path, which is many r²SCAN relaxations and elastic bands, in our DFT code, 4 runs (129 atoms): 12 to 3,561 s each on 16 vCPUs (AMD EPYC, Intel Xeon)."]}